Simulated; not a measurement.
{"subject": "Diffusion of S along the coincidence interface of Cu(111) with Si-terminated 3C-SiC(111)", "series": ["Solutes and the host's own atoms diffusing along the coincidence interface of Cu(111) with Si-terminated 3C-SiC(111), in which the moving element changes", "Diffusion of S along interfaces of Cu (fcc), in which the liner or cap changes"], "method": "Plane-wave PAW r²SCAN, at a cutoff of 450 eV, with no spin–orbit coupling, zero-point energy, tunnelling or entropy. The periodic cell has 163 sites and one defect, 9.1 Å from its images. Its size is fixed, as are the atoms at its second interface, 14.4 Å away through the Cu and 10.3 Å on the other side. The perfect crystal's cell has 108 sites, and meshes that are about as dense. A learned potential proposed the defect's forms and the hops between them, some of several atoms at once, from 4.5 Å into the Cu, where heights are negative, to 1.0 Å beyond the interface. The guest wasn't tried on the sites of the SiC or inside that, where it may lie lower. An optimiser of ours then relaxed on r²SCAN's forces the forms that might be lowest, and the forms and saddles of the lowest routes, aiming at 0.03 eV/Å, on 6 k-points and with a Gaussian smearing of 0.25 eV. Those runs had no spin. It passed by those of the host's hops that the potential, corrected by the case's DFT results, put about 0.3 eV or more under their route's top. Hops in which atoms pass from site to site in a ring round the cell were left out. Each relaxed hop was traced from end to end, in steps that move no atom by more than about 1 Å, so a short one may have no points but its ends and its top. No frequencies were calculated. Each energy is a single point on 34 k-points, with a search for lower electronic states, extrapolated from a smearing of 0.15 eV. There the program solves a few k-points and interpolates to the rest, and the search's trials take a coarser mesh. The other methods are such single points on r²SCAN's deciding structures, on 34 k-points, scaled to their own volume of Cu: PBEsol (390 eV, lengths × 0.9964) and RPBE (390 eV, lengths × 1.0269). Lengths, charges and moments are r²SCAN's. A route is a chain of hops that carries S on without end, at least partly along the named direction, and its migration barrier is its highest point over that defect's lowest form. A guest and its vacancy or extra atom travel together, within about half the cell's width, so routes on which they part are left out. Each activation energy counts from the lowest state in its own cell, so where the interface binds the mover it can have a higher one than the crystal and still carry more. An activation energy adds the cost of forming that defect from the lowest state of S in the same cell, with the host's atoms taken from or given to the perfect crystal.", "known_errors": "In random cases without a gap, a second search, twice as hard and on another potential, changed the easiest direction's value by 0.03 eV on average (2% of the mean value), and by over 0.1 eV in 4 of 32, and the other direction's by 0.02 eV on average (1% of the mean value), and by over 0.1 eV in 3 of 32. In tests, mostly of metals' grain boundaries, a new search in a cell of about twice the area changed the easiest direction's value by 0.15 eV on average (8% of the mean value), and by over 0.1 eV in 7 of 12, and the other direction's by 0.13 eV on average (6% of the mean value), and by over 0.1 eV in 3 of 11. One ordered boundary or interface at 0 K isn't a real one, which is more disordered and has many routes.", "lab_check": "This sort missed its lab check, of activation energies along wires' interfaces. Differences between liners or caps were off by 0.39 eV, or 128% of their measured size. Real liners and caps are often amorphous, and ours are crystals.", "clean_interface": {"method": "r²SCAN", "surface_cells_of_wire_and_partner": [13, 9], "angle_between_their_shortest_lattice_vectors_deg": 13.9, "wire_strain_percent": 0, "partner_principal_strains_percent": [-1.4, -1.4], "wire_thickness_A": 14.4, "partner_thickness_A": 10.3, "wire_atoms_in_a_full_layer": 13, "wire_atoms_added_at_the_interface": 0, "wires_outer_layers": [{"atoms": 13, "spacing_from_the_partners_first_layer_A": 2.2}], "pairs_across_the_interface": {"Cu-C": {"shortest_A": 2.81}, "Cu-Si": {"shortest_A": 2.33, "within_2.92_A": {"pairs_per_nm2": 26.4, "mean_A": 2.55}}}, "work_of_separation_J_m2": 3.3, "work_of_parting_one_layer_within_the_wire_J_m2": 2.95, "found_by": "learned potentials' searches over translations and the number of the wire's atoms, with the lowest forms relaxed in r²SCAN. The orientation and termination were chosen, and the interface was kept sharp."}, "doubts": ["Some of these results are doubtful; see the notes after them."], "in_the_perfect_crystal": [{"defect": "S on a site", "searched": {"PET-MAD": {"starts": 5, "forms": 1}, "r²SCAN": {"forms": 1}}, "forms": [{"form": "A", "S": {"neighbours_A": {"Cu": [2.55, 2.55, 2.55, 2.56, 2.56, 2.56, 2.56, 2.56, 2.57, 2.57, 2.57, 2.57]}, "next_atom_beyond_those_A": 3.59, "Voronoi_volume_A3": 11.9, "from_the_nearest_Cu_site_A": 0.01, "Bader_charge_e": -0.75}, "over_the_lowest_form_eV": {"r²SCAN": 0.0}}], "lowest_form_over_the_lowest_state_of_S_here_eV": {"r²SCAN": 0.0, "PBEsol": 0.0, "RPBE": 0.0}}, {"defect": "S in place of Cu, with one Cu vacancy", "searched": {"PET-MAD": {"starts": 20, "forms": 5, "paths": 9}, "r²SCAN": {"forms": 1, "paths": 2}}, "forms": [{"form": "A", "S": {"neighbours_A": {"Cu": [2.4, 2.4, 2.41, 2.41, 2.55, 2.58, 2.7, 2.71, 2.72, 2.72, 2.81]}, "next_atom_beyond_those_A": 3.39, "Voronoi_volume_A3": 13.1, "from_the_nearest_Cu_site_A": 0.29, "Bader_charge_e": -0.74}, "emptiest_Cu_site_before_it_was_emptied": {"neighbours_A": {"Cu": [2.53, 2.53, 2.53, 2.53, 2.53, 2.53, 2.53, 2.53, 2.53, 2.53, 2.53, 2.53]}, "next_atom_beyond_those_A": 3.58, "Voronoi_volume_A3": 11.4}, "nearest_atom_to_that_site_now_A": 2.24, "S_to_that_A": 2.24, "over_the_lowest_form_eV": {"r²SCAN": 0.0}}], "lowest_form_over_the_lowest_state_of_S_here_eV": {"r²SCAN": 0.73, "PBEsol": 0.87, "RPBE": 0.64}, "main_hops": [{"hop": 1, "between_forms": ["A", "A"], "atoms_that_move_A": [["S", 1.96]], "S_at_the_top": {"neighbours_A": {"Cu": [2.25, 2.26, 2.29, 2.29]}, "next_atom_beyond_those_A": 2.73, "Voronoi_volume_A3": 14.4, "Bader_charge_e": -0.71}, "top_over_its_two_ends_eV": {"r²SCAN": [0.2, 0.2]}, "top_over_the_lowest_form_eV": {"r²SCAN": 0.2}}, {"hop": 2, "between_forms": ["A", "A"], "atoms_that_move_A": [["Cu", 2.5]], "Cu_at_the_top": {"neighbours_A": {"S": [2.25], "Cu": [2.34, 2.36, 2.36, 2.75, 2.75, 2.75, 2.76]}, "next_atom_beyond_those_A": 3.29, "Voronoi_volume_A3": 14.5, "Bader_charge_e": 0.2}, "top_over_its_two_ends_eV": {"r²SCAN": [0.74, 0.74]}, "top_over_the_lowest_form_eV": {"r²SCAN": 0.74}}], "lowest_route_in_any_direction": {"hops_in_a_repeat": 4, "repeat_A": 2.53, "highest_hop": 2, "migration_barrier_eV": {"r²SCAN": 0.74, "PBEsol": 0.74, "RPBE": 0.64}}}, {"defect": "S as an interstitial, or on a site beside an interstitial Cu atom", "not_calculated": "The learned potential put this defect's forms, and any routes that it found, over 1 eV above another's."}], "at_the_interface": [{"defect": "S on a site", "searched": {"PET-MAD": {"starts": 26, "forms": 10}, "r²SCAN": {"forms": 3}}, "forms": [{"form": "A", "S": {"height_A": -0.93, "neighbours_A": {"Si": [2.2], "Cu": [2.53, 2.54, 2.55, 2.58, 2.59, 2.59, 2.77, 2.78, 2.78]}, "next_atom_beyond_those_A": 3.23, "Voronoi_volume_A3": 13.1, "from_the_nearest_Cu_site_A": 0.3, "Bader_charge_e": -1.07}, "over_the_lowest_form_eV": {"r²SCAN": 0.0}}], "lowest_form_over_the_lowest_state_of_S_here_eV": {"r²SCAN": 0.0, "PBEsol": 0.0, "RPBE": 0.0}}, {"defect": "S in place of Cu, with one Cu vacancy", "searched": {"PET-MAD": {"starts": 240, "forms": 212, "paths": 424}, "r²SCAN": {"forms": 25, "paths": 15, "further_tops_looked_at": 12}}, "forms": [{"form": "A", "S": {"height_A": -1.01, "neighbours_A": {"Si": [2.23], "Cu": [2.42, 2.45, 2.52, 2.62, 2.69, 2.69, 2.7, 2.73]}, "next_atom_beyond_those_A": 3.22, "Voronoi_volume_A3": 13.7, "from_the_nearest_Cu_site_A": 0.25, "Bader_charge_e": -1.07}, "emptiest_Cu_site_before_it_was_emptied": {"height_A": -3.24, "neighbours_A": {"Cu": [2.49, 2.49, 2.51, 2.51, 2.52, 2.52, 2.52, 2.52, 2.54, 2.54, 2.55, 2.57]}, "next_atom_beyond_those_A": 3.52, "Voronoi_volume_A3": 11.4}, "nearest_atom_to_that_site_now_A": 2.43, "S_to_that_A": 2.62, "over_the_lowest_form_eV": {"r²SCAN": 0.0}}, {"form": "B", "S": {"height_A": -0.99, "neighbours_A": {"Si": [2.21], "Cu": [2.33, 2.4, 2.41]}, "next_atom_beyond_those_A": 2.77, "Voronoi_volume_A3": 15.4, "from_the_nearest_Cu_site_A": 0.67, "Bader_charge_e": -1.07}, "emptiest_Cu_site_before_it_was_emptied": {"height_A": -1.07, "neighbours_A": {"Cu": [2.47, 2.51, 2.51, 2.54, 2.55, 2.56, 2.57, 2.57, 2.58], "Si": [2.6, 2.74]}, "next_atom_beyond_those_A": 3.11, "Voronoi_volume_A3": 12.4}, "nearest_atom_to_that_site_now_A": 1.81, "S_to_that_A": 1.81, "over_the_lowest_form_eV": {"r²SCAN": 0.03}}, {"form": "C", "S": {"height_A": -0.98, "neighbours_A": {"Si": [2.21], "Cu": [2.45, 2.54, 2.56, 2.57, 2.66, 2.67, 2.69, 2.76]}, "next_atom_beyond_those_A": 3.23, "Voronoi_volume_A3": 14.1, "from_the_nearest_Cu_site_A": 0.25, "Bader_charge_e": -1.07}, "emptiest_Cu_site_before_it_was_emptied": {"height_A": -1.14, "neighbours_A": {"Si": [2.38], "Cu": [2.47, 2.5, 2.52, 2.52, 2.53, 2.54, 2.54, 2.57, 2.58]}, "next_atom_beyond_those_A": 3.06, "Voronoi_volume_A3": 12.3}, "nearest_atom_to_that_site_now_A": 2.27, "S_to_that_A": 2.58, "over_the_lowest_form_eV": {"r²SCAN": 0.04}}, {"form": "D", "S": {"height_A": -0.94, "neighbours_A": {"Si": [2.21], "Cu": [2.35, 2.46, 2.48, 2.57, 2.66, 2.71, 2.76]}, "next_atom_beyond_those_A": 2.97, "Voronoi_volume_A3": 13.8, "from_the_nearest_Cu_site_A": 0.57, "Bader_charge_e": -1.08}, "emptiest_Cu_site_before_it_was_emptied": {"height_A": -1.0, "neighbours_A": {"Cu": [2.47, 2.52, 2.52, 2.54, 2.56, 2.58, 2.6, 2.62, 2.62], "Si": [2.57, 2.69, 3.07], "C": [2.81]}, "next_atom_beyond_those_A": 3.63, "Voronoi_volume_A3": 12.4}, "nearest_atom_to_that_site_now_A": 2.18, "S_to_that_A": 2.87, "over_the_lowest_form_eV": {"r²SCAN": 0.13}}, {"form": "E", "S": {"height_A": -0.97, "neighbours_A": {"Si": [2.22], "Cu": [2.25, 2.4, 2.43, 2.66, 2.76, 2.79]}, "next_atom_beyond_those_A": 3.02, "Voronoi_volume_A3": 14.4, "from_the_nearest_Cu_site_A": 1.13, "Bader_charge_e": -1.07}, "emptiest_Cu_site_before_it_was_emptied": {"height_A": -1.14, "neighbours_A": {"Si": [2.38], "Cu": [2.47, 2.5, 2.52, 2.52, 2.53, 2.54, 2.54, 2.57, 2.58]}, "next_atom_beyond_those_A": 3.06, "Voronoi_volume_A3": 12.3}, "nearest_atom_to_that_site_now_A": 1.83, "S_to_that_A": 2.79, "host_atoms_well_off_their_sites": 5, "over_the_lowest_form_eV": {"r²SCAN": 0.92}}], "lowest_form_over_the_lowest_state_of_S_here_eV": {"r²SCAN": 0.75, "PBEsol": 0.86, "RPBE": 0.71}, "main_hops": [{"hop": 1, "between_forms": ["one that isn't listed", "one that isn't listed"], "atoms_that_move_A": [["S", 2.85]], "S_at_the_top": {"height_A": -0.8, "neighbours_A": {"Cu": [2.29, 2.37], "Si": [2.3]}, "next_atom_beyond_those_A": 2.67, "Voronoi_volume_A3": 15.2, "Bader_charge_e": -1.01}, "top_over_the_lowest_form_eV": {"r²SCAN": 1.26}}, {"hop": 2, "between_forms": ["one that isn't listed", "E"], "atoms_that_move_A": [["Cu", 2.5]], "Cu_at_the_top": {"height_A": -1.08, "neighbours_A": {"Cu": [2.36, 2.37, 2.39], "Si": [2.38]}, "next_atom_beyond_those_A": 2.67, "Voronoi_volume_A3": 15.2, "Bader_charge_e": -0.02}, "top_over_the_lowest_form_eV": {"r²SCAN": 1.3}}, {"hop": 3, "between_forms": ["D", "E"], "atoms_that_move_A": [["S", 2.88]], "S_at_the_top": {"height_A": -0.76, "neighbours_A": {"Cu": [2.27, 2.31, 2.39], "Si": [2.29]}, "next_atom_beyond_those_A": 2.66, "Voronoi_volume_A3": 15.3, "Bader_charge_e": -1.01}, "top_over_its_two_ends_eV": {"r²SCAN": [1.21, 0.43]}, "top_over_the_lowest_form_eV": {"r²SCAN": 1.34}}], "lowest_route_along_[-101]": {"hops_in_a_repeat": 16, "repeat_A": {"[-101]": 6.32, "[1-21]": 6.57}, "highest_hop": 3, "migration_barrier_eV": {"r²SCAN": 1.34, "PBEsol": 1.34, "RPBE": 1.17}}, "lowest_route_along_[1-21]": {"hops_in_a_repeat": 16, "repeat_A": {"[-101]": 6.32, "[1-21]": 6.57}, "highest_hop": 3, "migration_barrier_eV": {"r²SCAN": 1.34, "PBEsol": 1.34, "RPBE": 1.17}}}, {"defect": "S as an interstitial, or on a site beside an interstitial Cu atom", "searched": {"PET-MAD": {"starts": 229, "forms": 66, "paths": 587}, "r²SCAN": {"forms": 10, "paths": 8, "further_tops_looked_at": 15}}, "forms": [{"form": "A", "S": {"height_A": -0.74, "neighbours_A": {"Cu": [2.1, 2.1, 2.1], "Si": [2.13]}, "next_atom_beyond_those_A": 2.52, "Voronoi_volume_A3": 11.6, "from_the_nearest_Cu_site_A": 1.48, "Bader_charge_e": -1.05}, "over_the_lowest_form_eV": {"r²SCAN": 0.0}}, {"form": "B", "S": {"height_A": -0.75, "neighbours_A": {"Cu": [2.08, 2.14, 2.2, 2.46, 2.61], "Si": [2.14]}, "next_atom_beyond_those_A": 3.0, "Voronoi_volume_A3": 11.7, "from_the_nearest_Cu_site_A": 1.16, "Bader_charge_e": -1.06}, "host_atoms_well_off_their_sites": 2, "over_the_lowest_form_eV": {"r²SCAN": 0.03}}, {"form": "C", "S": {"height_A": -0.75, "neighbours_A": {"Cu": [2.09, 2.11, 2.18], "Si": [2.13]}, "next_atom_beyond_those_A": 2.58, "Voronoi_volume_A3": 11.8, "from_the_nearest_Cu_site_A": 0.85, "Bader_charge_e": -1.06}, "Cu_atom_farthest_off_a_site": {"height_A": -1.52, "neighbours_A": {"S": [2.09], "Cu": [2.23, 2.27, 2.34, 2.37, 2.46, 2.62, 2.66]}, "next_atom_beyond_those_A": 2.91, "Voronoi_volume_A3": 11.2, "from_the_nearest_Cu_site_A": 1.28}, "S_to_that_A": 2.09, "host_atoms_well_off_their_sites": 1, "over_the_lowest_form_eV": {"r²SCAN": 0.04}}, {"form": "D", "S": {"height_A": -1.78, "neighbours_A": {"Cu": [2.14, 2.16, 2.19, 2.21, 2.25]}, "next_atom_beyond_those_A": 2.55, "Voronoi_volume_A3": 10.7, "from_the_nearest_Cu_site_A": 0.92, "Bader_charge_e": -0.76}, "Cu_atom_farthest_off_a_site": {"height_A": -0.27, "neighbours_A": {"C": [2.09], "S": [2.14], "Cu": [2.28, 2.43, 2.44], "Si": [2.31, 2.31, 2.42]}, "next_atom_beyond_those_A": 3.02, "Voronoi_volume_A3": 11.0, "from_the_nearest_Cu_site_A": 1.3}, "S_to_that_A": 2.14, "host_atoms_well_off_their_sites": 1, "over_the_lowest_form_eV": {"r²SCAN": 1.05}}], "lowest_form_over_the_lowest_state_of_S_here_eV": {"r²SCAN": 1.79, "PBEsol": 1.88, "RPBE": 1.41}, "main_hops": [{"hop": 1, "between_forms": ["one that isn't listed", "one that isn't listed"], "atoms_that_move_A": [["S", 1.98], ["Cu", 0.9]], "S_at_the_top": {"height_A": -1.89, "neighbours_A": {"Cu": [2.1, 2.1, 2.26, 2.29, 2.34, 2.42]}, "next_atom_beyond_those_A": 2.63, "Voronoi_volume_A3": 10.6, "Bader_charge_e": -0.75}, "top_over_the_lowest_form_eV": {"r²SCAN": 1.2}}, {"hop": 2, "between_forms": ["one that isn't listed", "one that isn't listed"], "atoms_that_move_A": [["S", 2.18], ["Cu", 0.87], ["Cu", 0.81], ["Cu", 0.8]], "S_at_the_top": {"height_A": -1.89, "neighbours_A": {"Cu": [2.1, 2.1, 2.26, 2.29, 2.34, 2.42]}, "next_atom_beyond_those_A": 2.64, "Voronoi_volume_A3": 10.6, "Bader_charge_e": -0.75}, "top_over_the_lowest_form_eV": {"r²SCAN": 1.2}}, {"hop": 3, "between_forms": ["one that isn't listed", "A"], "atoms_that_move_A": [["Cu", 1.69], ["S", 1.33]], "S_at_the_top": {"height_A": -1.07, "neighbours_A": {"Cu": [2.09, 2.1, 2.24, 2.37, 2.47], "Si": [2.41]}, "next_atom_beyond_those_A": 2.8, "Voronoi_volume_A3": 11.5, "Bader_charge_e": -0.96}, "top_over_the_lowest_form_eV": {"r²SCAN": 1.22}}, {"hop": 4, "between_forms": ["D", "B"], "atoms_that_move_A": [["S", 2.22], ["Cu", 1.43], ["Cu", 1.03], ["Cu", 0.99], ["Cu", 0.92], ["Cu", 0.85], ["Cu", 0.81]], "S_at_the_top": {"height_A": -1.72, "neighbours_A": {"Cu": [2.09, 2.13, 2.14, 2.28, 2.31, 2.39, 2.56]}, "next_atom_beyond_those_A": 2.88, "Voronoi_volume_A3": 10.5, "Bader_charge_e": -0.77}, "top_over_its_two_ends_eV": {"r²SCAN": [0.26, 1.28]}, "top_over_the_lowest_form_eV": {"r²SCAN": 1.31}}], "lowest_route_along_[-101]": {"hops_in_a_repeat": 10, "repeat_A": {"[-101]": 2.53, "[1-21]": 8.76}, "highest_hop": 4, "migration_barrier_eV": {"r²SCAN": 1.31, "PBEsol": 1.07, "RPBE": 1.15}}, "lowest_route_along_[1-21]": {"hops_in_a_repeat": 10, "repeat_A": {"[-101]": 2.53, "[1-21]": 8.76}, "highest_hop": 4, "migration_barrier_eV": {"r²SCAN": 1.31, "PBEsol": 1.07, "RPBE": 1.15}}}], "result": {"in the perfect crystal": {"carried_in_r²SCAN_by": "S in place of Cu, with one Cu vacancy", "activation_energy_eV": {"r²SCAN": 1.47, "PBEsol": 1.61, "RPBE": 1.28}}, "along [-101]": {"carried_in_r²SCAN_by": "S in place of Cu, with one Cu vacancy", "activation_energy_eV": {"r²SCAN": 2.1, "PBEsol": 2.2, "RPBE": 1.89}}, "along [1-21]": {"carried_in_r²SCAN_by": "S in place of Cu, with one Cu vacancy", "activation_energy_eV": {"r²SCAN": 2.1, "PBEsol": 2.2, "RPBE": 1.89}}, "segregation_energy_eV_negative_if_bound": {"r²SCAN": -1.38, "PBEsol": -1.15, "RPBE": -1.27}, "easiest_top_over_the_lowest_state_in_the_perfect_crystal_eV": {"r²SCAN": 0.72, "PBEsol": 1.05, "RPBE": 0.62}, "easiest_direction_less_the_perfect_crystal_eV": {"r²SCAN": 0.62, "PBEsol": 0.58, "RPBE": 0.6}, "agreement": "The methods agree on the sign. In r²SCAN, PBEsol and RPBE the activation energy is higher along the interface. They span 0.04 eV, or 6% of the largest.", "with_the_segregation_energy_counted": {"about": "That difference plus the segregation energy is the change in the activation energy of the flux of S, while it's dilute and in equilibrium with the perfect crystal. A strongly bound one soon fills its sites, and then gains less.", "easiest_direction_less_the_perfect_crystal_eV": {"r²SCAN": -0.76, "PBEsol": -0.56, "RPBE": -0.66}, "agreement": "The methods agree on the sign. In r²SCAN, PBEsol and RPBE that flux has a lower activation energy along the interface. They span 0.20 eV, or 26% of the largest."}, "log10_rates": {"about": "The common logarithm of (kT/h) exp(−E/kT), per second, with that activation energy as E. The prefactor is assumed, and entropies and correlation are left out, so it may be off by a few powers of ten.", "at_100_C": {"easiest direction": {"r²SCAN": -15.5, "PBEsol": -16.8, "RPBE": -12.6, "spread": 4.2}, "perfect crystal": {"r²SCAN": -7.0, "PBEsol": -8.9, "RPBE": -4.4, "spread": 4.5}}, "at_400_C": {"easiest direction": {"r²SCAN": -2.6, "PBEsol": -3.3, "RPBE": -1.0, "spread": 2.3}, "perfect crystal": {"r²SCAN": 2.1, "PBEsol": 1.1, "RPBE": 3.6, "spread": 2.5}}}}, "structures": {"of": "S in place of Cu, with one Cu vacancy, at the interface, relaxed in r²SCAN", "cell_A": [[8.8487, 2.1895, 0.0], [-6.3205, 6.5684, 0.0], [0.0, 0.0, 24.6907]], "interface_at_z_A": 12.35, "symbols": "Si Si Si Si Si Si Si Si Si C C C C C C C C C Cu Cu Cu Cu Cu Cu Cu Cu Cu Cu Cu Cu Cu Si Si Si Si Si Si Si Si Si C C C C C C C C C Si Si Si Si Si Si Si Si Si C C C C C C C C C Si Si Si Si Si Si Si Si Si C C C C C C C C C Cu Cu Cu Cu Cu Cu Cu Cu Cu Cu Cu Cu Cu Cu Cu Cu Cu Cu Cu Cu Cu Cu Cu Cu Cu Cu Cu Cu Cu Cu Cu Cu Cu Cu Cu Cu Cu Cu Cu Cu Cu Cu Cu Cu Cu Cu Cu Cu Cu Cu Cu Cu Cu Cu Cu Cu Cu Cu Cu Cu Cu Cu Cu Cu Cu Cu Cu Cu Cu Cu Cu Cu Cu Cu Cu Cu S", "lowest_form_A": [[-2.1, 2.19, 21.06], [-6.31, 6.56, 21.04], [0.85, 2.91, 21.06], [-4.21, 4.38, 21.06], [-3.35, 7.3, 21.06], [3.8, 3.65, 21.06], [-1.25, 5.11, 21.08], [5.92, 1.46, 21.06], [1.69, 5.83, 21.06], [-0.83, 3.4, 21.69], [1.28, 1.2, 21.67], [2.11, 4.13, 21.62], [-2.94, 5.59, 21.69], [4.23, 1.94, 21.62], [5.06, 4.87, 21.62], [0.01, 6.33, 21.69], [7.19, 2.69, 21.67], [2.94, 7.06, 21.67], [5.03, 4.46, 23.58], [3.69, 6.58, 23.55], [-6.31, 6.56, 23.5], [-1.25, 2.24, 23.5], [-2.57, 4.43, 23.49], [-3.74, 6.54, 23.5], [1.32, 2.08, 23.55], [-0.01, 4.31, 23.49], [-1.18, 6.58, 23.49], [3.9, 2.17, 23.58], [2.48, 4.3, 23.58], [1.23, 6.54, 23.5], [6.4, 2.28, 23.55], [2.96, 0.72, 13.44], [-1.25, 5.1, 13.42], [-0.43, 8.0, 13.43], [0.83, 2.93, 13.43], [1.7, 5.82, 13.44], [-6.3, 6.55, 13.57], [3.8, 3.64, 13.45], [-4.16, 4.37, 13.44], [6.76, 4.37, 13.44], [4.22, 1.94, 14.11], [0.02, 6.31, 14.1], [7.17, 2.66, 14.1], [2.12, 4.12, 14.1], [2.98, 7.04, 14.1], [1.27, 1.22, 14.1], [5.07, 4.85, 14.11], [-2.93, 5.6, 14.12], [-0.84, 3.4, 14.11], [-2.93, 5.59, 16.0], [-0.84, 3.4, 16.0], [0.01, 6.31, 16.0], [1.28, 1.22, 16.0], [2.12, 4.13, 16.01], [2.97, 7.04, 16.01], [4.22, 1.94, 16.01], [5.07, 4.86, 16.01], [7.17, 2.66, 16.0], [-1.67, 6.8, 16.63], [0.43, 4.61, 16.63], [1.28, 7.53, 16.62], [2.54, 2.42, 16.63], [3.38, 5.34, 16.63], [-4.62, 6.08, 16.62], [5.49, 3.15, 16.63], [-2.52, 3.89, 16.64], [-0.41, 1.69, 16.62], [-2.52, 3.89, 18.54], [-0.41, 1.7, 18.52], [0.43, 4.61, 18.53], [-4.62, 6.08, 18.52], [2.54, 2.42, 18.53], [3.38, 5.34, 18.53], [-1.67, 6.81, 18.53], [5.49, 3.16, 18.53], [1.27, 7.53, 18.52], [-1.25, 5.1, 19.17], [0.85, 2.91, 19.15], [1.69, 5.84, 19.15], [-3.36, 7.29, 19.15], [3.8, 3.64, 19.14], [-4.21, 4.38, 19.15], [-0.4, 8.02, 19.15], [-2.09, 2.19, 19.15], [-6.31, 6.56, 19.14], [6.31, 3.67, 0.91], [5.04, 5.87, 0.9], [-5.05, 5.86, 0.9], [-0.01, 1.46, 0.9], [-1.28, 3.66, 0.88], [-2.51, 5.86, 0.88], [2.55, 1.47, 0.91], [1.25, 3.63, 0.9], [0.01, 5.82, 0.88], [5.09, 1.46, 0.9], [3.8, 3.65, 0.92], [2.53, 5.83, 0.91], [1.28, 8.02, 0.9], [7.59, 2.93, 2.97], [-2.53, 2.94, 2.96], [-3.79, 5.13, 2.96], [1.26, 0.74, 2.97], [-0.01, 2.93, 2.96], [-1.26, 5.12, 2.94], [-2.52, 7.31, 2.96], [2.53, 2.93, 2.98], [1.27, 5.11, 2.96], [0.02, 7.3, 2.96], [5.06, 2.93, 2.98], [3.8, 5.13, 2.98], [2.53, 7.31, 2.98], [-2.54, 4.4, 5.01], [-3.79, 6.59, 5.03], [1.26, 2.21, 5.03], [-0.01, 4.39, 5.01], [-1.26, 6.58, 5.02], [3.79, 2.2, 5.03], [2.53, 4.4, 5.03], [1.27, 6.58, 5.04], [6.33, 2.2, 5.03], [5.06, 4.39, 5.03], [3.79, 6.59, 5.04], [-6.32, 6.58, 5.04], [-1.27, 2.21, 5.02], [-1.28, 3.68, 7.07], [-2.52, 5.87, 7.08], [2.53, 1.49, 7.08], [1.26, 3.68, 7.08], [0.0, 5.85, 7.09], [5.06, 1.48, 7.08], [3.79, 3.68, 7.1], [2.53, 5.88, 7.13], [1.28, 8.03, 7.11], [6.32, 3.67, 7.08], [5.05, 5.86, 7.09], [-5.07, 5.86, 7.11], [-0.01, 1.48, 7.08], [-0.03, 2.95, 9.11], [-1.26, 5.14, 9.15], [-2.53, 7.35, 9.14], [2.54, 2.96, 9.16], [1.28, 5.13, 9.15], [0.0, 7.3, 9.12], [5.06, 2.95, 9.16], [3.78, 5.16, 9.16], [7.56, 2.93, 9.1], [-2.55, 2.96, 9.15], [-3.77, 5.15, 9.12], [1.26, 0.78, 9.1], [1.22, 2.31, 11.18], [-0.02, 4.42, 11.25], [-1.24, 6.59, 11.26], [3.77, 2.24, 11.32], [2.55, 4.44, 11.32], [1.34, 6.58, 11.15], [6.27, 2.15, 11.18], [5.06, 4.39, 11.33], [3.89, 6.6, 11.19], [-1.33, 2.2, 11.17], [-2.52, 4.44, 11.26], [-3.78, 6.68, 11.16], [-6.28, 6.46, 11.34]], "top_of_the_easiest_route_A": [[-2.1, 2.19, 21.06], [-6.31, 6.56, 21.04], [0.85, 2.91, 21.06], [-4.21, 4.38, 21.06], [-3.35, 7.3, 21.06], [3.8, 3.65, 21.06], [-1.25, 5.11, 21.08], [5.92, 1.46, 21.06], [1.69, 5.83, 21.06], [-0.83, 3.4, 21.69], [1.28, 1.2, 21.67], [2.11, 4.13, 21.62], [-2.94, 5.59, 21.69], [4.23, 1.94, 21.62], [5.06, 4.87, 21.62], [0.01, 6.33, 21.69], [7.19, 2.69, 21.67], [2.94, 7.06, 21.67], [5.03, 4.46, 23.58], [3.69, 6.58, 23.55], [-6.31, 6.56, 23.5], [-1.25, 2.24, 23.5], [-2.57, 4.43, 23.49], [-3.74, 6.54, 23.5], [1.32, 2.08, 23.55], [-0.01, 4.31, 23.49], [-1.18, 6.58, 23.49], [3.9, 2.17, 23.58], [2.48, 4.3, 23.58], [1.23, 6.54, 23.5], [6.4, 2.28, 23.55], [2.96, 0.59, 13.46], [-1.26, 5.02, 13.44], [-0.44, 7.95, 13.43], [0.84, 2.83, 13.48], [1.66, 5.77, 13.43], [-6.34, 6.48, 13.42], [3.7, 3.51, 13.57], [-4.23, 4.3, 13.42], [6.71, 4.27, 13.42], [4.2, 1.84, 14.13], [-0.02, 6.25, 14.12], [7.15, 2.59, 14.11], [2.05, 4.08, 14.17], [2.94, 6.98, 14.1], [1.26, 1.13, 14.08], [5.0, 4.75, 14.05], [-2.95, 5.48, 14.12], [-0.87, 3.3, 14.09], [-2.96, 5.52, 16.01], [-0.86, 3.33, 16.0], [-0.01, 6.26, 16.01], [1.26, 1.16, 15.99], [2.07, 4.09, 16.04], [2.94, 7.0, 15.99], [4.2, 1.87, 16.02], [5.03, 4.79, 16.0], [7.15, 2.61, 16.0], [-1.7, 6.74, 16.64], [0.39, 4.56, 16.65], [1.25, 7.48, 16.62], [2.52, 2.38, 16.64], [3.36, 5.3, 16.63], [-4.64, 6.03, 16.62], [5.47, 3.1, 16.63], [-2.54, 3.82, 16.62], [-0.43, 1.64, 16.62], [-2.54, 3.85, 18.53], [-0.42, 1.67, 18.52], [0.41, 4.58, 18.54], [-4.64, 6.05, 18.52], [2.53, 2.4, 18.53], [3.37, 5.32, 18.53], [-1.69, 6.77, 18.54], [5.48, 3.13, 18.53], [1.26, 7.51, 18.52], [-1.27, 5.07, 19.17], [0.84, 2.88, 19.15], [1.68, 5.81, 19.15], [-3.38, 7.26, 19.15], [3.79, 3.62, 19.14], [-4.22, 4.35, 19.15], [-0.42, 8.0, 19.15], [-2.1, 2.16, 19.15], [-6.32, 6.54, 19.14], [6.35, 3.76, 0.91], [5.07, 5.96, 0.9], [-5.02, 5.96, 0.9], [0.02, 1.56, 0.9], [-1.26, 3.75, 0.88], [-2.48, 5.95, 0.88], [2.58, 1.56, 0.91], [1.28, 3.72, 0.91], [0.04, 5.91, 0.88], [5.13, 1.56, 0.91], [3.82, 3.74, 0.92], [2.55, 5.92, 0.92], [1.31, 8.12, 0.9], [7.65, 3.11, 2.97], [-2.48, 3.11, 2.97], [-3.73, 5.31, 2.96], [1.33, 0.93, 2.97], [0.05, 3.11, 2.97], [-1.2, 5.3, 2.96], [-2.46, 7.49, 2.96], [2.59, 3.11, 2.99], [1.32, 5.29, 2.98], [0.08, 7.48, 2.96], [5.12, 3.11, 2.98], [3.85, 5.3, 2.98], [2.6, 7.49, 2.97], [-2.44, 4.66, 5.02], [-3.7, 6.86, 5.02], [1.34, 2.48, 5.04], [0.09, 4.66, 5.05], [-1.17, 6.86, 5.01], [3.88, 2.47, 5.03], [2.61, 4.65, 5.06], [1.36, 6.85, 5.03], [6.42, 2.47, 5.03], [5.14, 4.65, 5.06], [3.89, 6.85, 5.02], [-6.23, 6.85, 5.03], [-1.19, 2.48, 5.04], [-1.15, 4.03, 7.12], [-2.4, 6.21, 7.05], [2.64, 1.85, 7.08], [1.38, 4.01, 7.15], [0.12, 6.23, 7.08], [5.19, 1.86, 7.08], [3.9, 4.01, 7.15], [2.65, 6.21, 7.09], [1.39, 8.41, 7.09], [6.43, 4.03, 7.12], [5.18, 6.22, 7.1], [-4.93, 6.21, 7.07], [0.1, 1.84, 7.09], [0.13, 3.38, 9.22], [-1.11, 5.61, 9.16], [-2.36, 7.76, 9.06], [2.68, 3.36, 9.24], [1.38, 5.6, 9.13], [0.15, 7.81, 9.15], [5.2, 3.4, 9.23], [3.95, 5.58, 9.17], [2.68, 7.75, 9.14], [7.73, 3.41, 9.17], [-2.39, 3.4, 9.19], [-3.63, 5.61, 9.13], [1.39, 1.18, 9.09], [0.13, 4.98, 11.26], [-1.09, 7.28, 11.21], [2.61, 5.17, 11.2], [1.39, 7.21, 11.27], [6.49, 2.83, 11.32], [5.26, 5.06, 11.32], [4.03, 7.21, 11.21], [-6.14, 7.13, 11.16], [-1.09, 2.77, 11.31], [-2.31, 5.06, 11.27], [-3.56, 7.23, 11.13], [2.71, 2.93, 11.59]]}, "notes_on_the_results": {"doubts": ["For S in place of Cu, with one Cu vacancy, at the interface: at its highest point in either direction the two sides have sheared by 0.6 Å, which one defect couldn't do to a wide interface, so that barrier may depend on the cell's width.", "For S as an interstitial, or on a site beside an interstitial Cu atom, at the interface: its highest hop along [-101] moves 7 atoms at once, by 8.2 Å in all, in a cell only 9.1 Å wide, so its barrier may depend on that width.", "For S as an interstitial, or on a site beside an interstitial Cu atom, at the interface: its highest hop along [1-21] moves 7 atoms at once, by 8.2 Å in all, in a cell only 9.1 Å wide, so its barrier may depend on that width."]}, "run_times": ["search for forms and paths on the learned potential PET-MAD, 31 runs (107 to 164 atoms): 2 to 5,277 s each on 8 vCPUs (AMD EPYC, AMD EPYC 9755, Intel Xeon).", "search for forms and paths on the learned potential PET-MAD, 3 runs (162 to 164 atoms): 33 to 9,302 s each on 16 vCPUs (AMD EPYC, AMD EPYC 9755, Intel Xeon).", "r²SCAN relaxations of forms, paths and saddles in the DFT code, 74 runs (107 to 164 atoms): 102 to 7,364 s each on 8 vCPUs (AMD EPYC, Intel Xeon).", "r²SCAN single point, with a search for lower electronic states, in the DFT code, 18 runs (107 to 164 atoms): 40 to 50 s each on one H100.", "PBEsol stresses of the perfect crystal, for its lattice, in the DFT code (1 atoms): 4 s on 16 vCPUs (AMD EPYC).", "PBEsol single point, with a search for lower electronic states, in the DFT code, 8 runs (162 to 164 atoms): 23 to 36 s each on one H100.", "RPBE stresses of the perfect crystal, for its lattice, in the DFT code (1 atoms): 5 s on 16 vCPUs (AMD EPYC).", "RPBE single point, with a search for lower electronic states, in the DFT code, 8 runs (162 to 164 atoms): 24 to 36 s each on one H100.", "r²SCAN relaxations of forms, paths and saddles in the DFT code, 9 runs (162 atoms): 9 to 31 s each on one H100.", "force constants on the learned potential PET-MAD, from which DFT's optimiser starts, 8 runs (162 atoms): 54 to 101 s each on 8 vCPUs (AMD EPYC 9755).", "r²SCAN single point, with a search for lower electronic states, in the DFT code, 4 runs (107 to 163 atoms): 30 to 45 s each on one H200.", "PBEsol single point, with a search for lower electronic states, in the DFT code (163 atoms): 28 s on one H200.", "RPBE single point, with a search for lower electronic states, in the DFT code (163 atoms): 33 s on one H200.", "PBEsol single point, with a search for lower electronic states, in the DFT code, 4 runs (107 to 108 atoms): 364 to 1,450 s each on 8 vCPUs (AMD EPYC, Intel Xeon).", "RPBE single point, with a search for lower electronic states, in the DFT code, 4 runs (107 to 108 atoms): 389 to 815 s each on 8 vCPUs (AMD EPYC, Intel Xeon).", "r²SCAN single point, with a search for lower electronic states, in the DFT code (108 atoms): 371 s on 16 vCPUs (AMD EPYC)."]}